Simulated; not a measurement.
{"property": "ideal tensile strength", "host": "Ru", "host_structure": "hcp", "load": "tension along [0 0 0 1]", "guest": "In on 1 of 16 Ru sites", "cell": "Ru15In", "series": ["The ideal strength of hcp Ru in tension along [0 0 0 1], with a guest on 1 of 16 Ru sites", "The ideal strength of hcp Ru in tension along [0 0 0 1], by its share of In on Ru sites"], "definition": "The crystal is stretched along [0 0 0 1], which is z, with its atoms and the other five stresses relaxed. The x axis is along [2 -1 -1 0]. The guests form an ordered, neutral superlattice, whether or not so much would dissolve. Its planes of guests can set the peak, so a random solution's strength may be quite different. The ideal strength is the first peak of the true stress against the engineering strain, along a path that keeps the cell's periodicity and the symmetry that the load leaves. It is an upper bound for a crystal with no defects, and real ones usually fail far below it.", "method": "r²SCAN, PBEsol and RPBE each relaxed the crystal and followed its own path, in VASP 6.6.1 (a patched build), in a cell of 16 atoms with 486 k-points and Methfessel–Paxton smearing of 0.2 eV. All values are from plane waves to 600 eV and the PAW datasets Ru_sv_GW and In_d_GW. Stresses were corrected for the basis's Pulay stress. An optimiser of ours relaxed whatever the load's symmetry leaves free, until what was left should change the stress by about 1% or 0.02 GPa, though a point, even the peak, can be some 6% high where the crystal is about to give way. The highest point was then nudged, within that symmetry, and relaxed again more tightly. A fall of under 2% or 0.12 GPa isn't counted as a peak. The peak is the highest calculated point, so its strain can be off by half a step, and its stress can be about 2% low. The runs had no spin. With no load, the cell was also relaxed from a shake, which found nothing over 0.015 eV lower. The pure host that it's compared with was followed in the same supercell, with only the symmetry of the guest's site, so that it too can give way by a soft phonon that those allow. The pure host's path, on its own usual k-mesh, was tested near its highest stress, and further back if it was unstable there. The test took the phonons by finite displacements (Phonopy), at the 18 wavevectors of a supercell of 36 atoms with 216 k-points, and long waves in every direction from the elastic constants under that stress. It misses instabilities at other wavevectors, and any that has healed by that strain. Wavevectors are in the conventional cell's reciprocal vectors. There is no spin–orbit coupling, zero-point motion or temperature.", "known_errors": "Values of this sort haven't been checked against measurements. In a sample of cases, a finer k-mesh with less smearing moved most peaks by under 1%, but several metals' by up to 7%. Where a curve pauses, the mesh can also decide whether that pause counts as the first peak, and so change the value severalfold. Single points in a second code, our DFT code, on the same structures gave most peak stresses within 2%, and all over 1 GPa within 6%. A metal's first slope is less certain than its peak. In tests of a metal with a guest, the finer mesh moved changes from the pure host of under 20% by up to 2 percentage points, so a smaller change means little.", "doubts": ["Some of these results are doubtful; see the notes after them."], "peak_stress_GPa": {"r2SCAN": 29.9, "PBEsol": 32.7, "RPBE": 26.8}, "agreement": "The methods span 5.9 GPa, or 20% of their mean size.", "strain_at_the_peak_percent": {"r2SCAN": 12.5, "PBEsol": 12.5, "RPBE": 12.5}, "how_the_path_ends": {"r2SCAN, PBEsol and RPBE": "The stress passes through a smooth peak."}, "earlier_instability": "Whether a distortion that the path forbids sets in earlier wasn't tested. In r²SCAN, in the pure host, the path becomes unstable at about 7.2% strain and 34.7 GPa, which is 65% of its highest stress of 53.2 in its own cell, by a soft phonon at q = (0, 0.333, 0). So the guest's cell may not reach its peak either.", "pure_host_peak_stress_on_the_same_k_points_GPa": {"r2SCAN": 45.5, "PBEsol": 47.7, "RPBE": 39.8}, "change_from_the_pure_host_percent": {"r2SCAN": -34.1, "PBEsol": -31.3, "RPBE": -32.8}, "agreement_on_the_change": "The methods agree on the sign. They span 2.8 percentage points, or 9% of their mean size.", "unstrained_crystal": {"space_group": "P-6m2 (187)", "conventional_cell_to_which_the_indices_refer_as_a_mean_over_the_supercell": {"r2SCAN": {"a_ang": 2.725, "c_ang": 4.313, "gamma": 120.0}, "PBEsol": {"a_ang": 2.712, "c_ang": 4.299, "gamma": 120.0}, "RPBE": {"a_ang": 2.757, "c_ang": 4.368, "gamma": 120.0}}, "volume_that_the_guest_adds_good_to_about_1_r2SCAN_ang3": 6.1, "structure_r2SCAN": {"cell_ang": [[5.45, 0.0, 0.0], [-2.725, 4.72, 0.0], [0.0, 0.0, 8.627]], "atoms_ang": ["Ru 1.387 0.773 3.313", "Ru 0.000 1.573 5.392", "Ru 1.387 0.773 7.470", "Ru -1.376 3.925 1.078", "Ru 0.000 3.175 3.313", "Ru -1.390 3.917 5.392", "Ru 0.000 3.175 7.470", "Ru 2.725 1.589 1.078", "Ru 4.063 0.773 3.313", "Ru 2.725 1.605 5.392", "Ru 4.063 0.773 7.470", "Ru 1.376 3.925 1.078", "Ru 2.725 3.146 3.227", "Ru 1.390 3.917 5.392", "Ru 2.725 3.146 7.557", "In 0.000 1.573 1.078"]}}, "path_r2SCAN": {"columns": ["strain_percent", "stress_GPa", "energy_meV_per_atom", "volume_change_percent", "strain_along_x_percent", "strain_along_y_percent", "the_Ru–Ru_bond_that_stretches_most_ang"], "rows": ["0.0 | -0.02 | 0.0 | 0.0 | 0.0 | 0.0 | 2.658", "1.0 | 4.59 | 1.9 | 0.5 | -0.3 | -0.3 | 2.673", "2.5 | 11.0 | 11.9 | 1.3 | -0.6 | -0.6 | 2.699", "5.0 | 20.1 | 45.1 | 2.7 | -1.1 | -1.1 | 2.746", "7.5 | 26.6 | 94.6 | 4.2 | -1.5 | -1.5 | 2.817", "10.0 | 29.3 | 153.6 | 5.7 | -2.0 | -2.0 | 2.931", "12.5 | 29.9 | 215.1 | 7.1 | -2.4 | -2.4 | 3.039", "15.0 | 29.7 | 276.3 | 8.6 | -2.8 | -2.8 | 3.128", "17.5 | 28.5 | 335.7 | 10.0 | -3.2 | -3.2 | 3.215"]}, "path_PBEsol_strain_percent_and_stress_GPa": "0.0 0.0; 1.0 4.77; 2.5 11.4; 5.0 20.9; 7.5 28.0; 10.0 31.6; 12.5 32.7; 15.0 32.6; 17.5 31.4", "path_RPBE_strain_percent_and_stress_GPa": "0.0 0.01; 1.0 4.07; 2.5 9.66; 5.0 17.7; 7.5 23.4; 10.0 26.1; 12.5 26.8; 15.0 26.7; 17.5 25.6", "at_the_highest_stress_r2SCAN": {"space_group": "P-6m2 (187)", "stresses_xx_yy_zz_yz_xz_xy_GPa_tension_positive": [-0.03, -0.03, 29.9, 0.0, 0.0, 0.0], "bonds_in_the_cell_with_their_lengths_unstrained_and_here_ang": ["6 Ru–Ru: 2.66 to 3.04", "12 Ru–Ru: 2.73 to 3.09", "6 Ru–In: 2.75 to 3.10", "12 Ru–Ru: 2.61 to 2.67", "6 Ru–Ru: 2.62 to 2.66", "6 Ru–Ru: 2.65 to 2.69", "3 Ru–Ru: 2.70 to 2.68", "5 more sets", "6 Ru–Ru: 2.77 to 2.68", "3 Ru–Ru: 2.67 to 2.58", "3 Ru–Ru: 2.75 to 2.64"], "structure": {"cell_ang": [[5.318, 0.0, 0.0], [-2.659, 4.605, 0.0], [0.0, 0.0, 9.705]], "atoms_ang": ["Ru 1.339 0.762 3.899", "Ru 0.000 1.535 6.066", "Ru 1.339 0.762 8.232", "Ru -1.318 3.844 1.213", "Ru 0.000 3.081 3.899", "Ru -1.369 3.815 6.066", "Ru 0.000 3.081 8.232", "Ru 2.659 1.522 1.213", "Ru 3.979 0.762 3.899", "Ru 2.659 1.581 6.066", "Ru 3.979 0.762 8.232", "Ru 1.318 3.844 1.213", "Ru 2.659 3.070 3.417", "Ru 1.369 3.815 6.066", "Ru 2.659 3.070 8.715", "In 0.000 1.535 1.213"]}}, "notes_on_the_results": {"doubts": ["At the highest stress, r²SCAN has a state with moments of up to 0.41 μB that is 7.2 meV an atom lower. On the same structure its stress is about 29.7 GPa, against 29.9 without spin."]}, "run_times": ["r²SCAN relaxation of the crystal, in VASP, 2 runs (2 atoms): 38 to 491 s each on 16 vCPUs (AMD EPYC).", "r²SCAN relaxations of the crystal with its guest, in VASP (16 atoms): 3,285 s on 32 vCPUs (Intel Xeon).", "r²SCAN relaxations along the path, in VASP, 12 runs (16 atoms): 1,295 to 2,095 s each on 32 vCPUs (AMD EPYC, Intel Xeon).", "r²SCAN relaxations along the path, in VASP (2 atoms): 994 s on 16 vCPUs (AMD EPYC).", "r²SCAN phonons and stiffness of the unstrained crystal, in VASP (36 atoms): 9,406 s on 32 vCPUs (AMD EPYC).", "r²SCAN phonons and stiffness of the strained crystal, in VASP, 4 runs (36 atoms): 5,567 to 13,178 s each on 32 vCPUs (AMD EPYC, Intel Xeon).", "r²SCAN relaxation of the crystal, in VASP (16 atoms): 401 s on 32 vCPUs (Intel Xeon).", "r²SCAN single point at the peak, and a trial of moments, in VASP (16 atoms): 1,841 s on 32 vCPUs (AMD EPYC).", "PBEsol relaxation of the crystal, in VASP, 2 runs (16 atoms): 425 to 580 s each on 32 vCPUs (AMD EPYC).", "PBEsol relaxations along the path, in VASP, 9 runs (16 atoms): 1,216 to 1,660 s each on 32 vCPUs (AMD EPYC).", "RPBE relaxation of the crystal, in VASP, 2 runs (16 atoms): 313 to 978 s each on 32 vCPUs (AMD EPYC).", "RPBE relaxations along the path, in VASP, 9 runs (16 atoms): 1,304 to 1,971 s each on 32 vCPUs (AMD EPYC, Intel Xeon)."]}